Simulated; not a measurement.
{"property": "nucleation of a metal on a surface: a small cluster, flat against heaped", "metal": "Nb", "atoms": 5, "substrate": "bare θ-TaN(0001), ending in Ta", "series": ["Nb clusters on bare θ-TaN(0001), ending in Ta, by the number of atoms", "Clusters of 5 atoms on bare θ-TaN(0001), ending in Ta, by the metal", "Clusters of 5 Nb atoms, by the substrate"], "slab": "The slab was cut from the bulk crystal, with 7 atomic layers, and Ta outermost on both sides. The lowest 3 are held at the bulk's places. Its cell has 84 atoms. θ-TaN has the structure of WC, and isn't the usual hexagonal phase, ε. Barrier films are mostly cubic or amorphous.", "method": "Plane-wave PAW DFT, with a dipole correction, a 3×3 k-mesh and 0.15 eV of Gaussian smearing, from which the energies are extrapolated to none. PBEsol (cutoff 510 eV) chose the structures. r²SCAN+rVV10 (510 eV) and RPBE (510 eV) relaxed those again wherever they give a value, with no wider search. All are on r²SCAN+rVV10's lattice. In the DFT code each final energy had a search for lower electronic states with collinear spins, which doesn't try every magnetic order. There is no spin–orbit, zero-point or thermal term, and no vibrations were calculated. The free atom is in each method's lowest state, which needn't be the real atom's.", "search": "The learned potentials PET-MAD-S v1.6.0 and PET-OMat-S v1.0.0 (with D3) and a third one relaxed 470 random, grown and altered starts, and any that split or came within 4.3 Å of its periodic image was dropped. PBEsol at 450 eV on a 2×2 k-mesh shifted off Γ began to relax 18 of their low structures, and went on with 8, of which 4 had the full settings. A potential also chose some of the relaxations' steps, but every structure here ends on DFT's own forces (at most 0.06 eV/Å, or 0.08 in the other relaxed methods).", "definitions": "A cluster is heaped if an atom sits on top of others, or stands over 1.2 Å above one and clearly further from the slab, so an upright one counts. Any other is called flat, and can be tilted, puckered or even three-dimensional. Either may be a saddle. One under which a bond of the slab has parted counts apart, as reacted. Reactions, alloying and defects weren't searched for. But for their difference, the energies are of the lower of flat and heaped, and a positive binding is a gain.", "known_errors": "This method missed our own marks against measurements. In r²SCAN+rVV10, dimers' binding on metals had a median error of 47% (0.09 eV; always guessing the measured median gives 34%), too strong in 6 of 14, with the right sign in 10 of 11 changes over 0.1 eV. Lone atoms' binding, nearly all on metals, had a median error of 26% (0.53 eV; always guessing the measured median gives 15%), too strong in 21 of 26, with the right sign in 48 of 62 changes over 0.1 eV. Whether the flat cluster of six is the lower gave the observed wetting in 50 of 59 pairs, and wrongly said 'wets' in 9 and 'does not wet' in 0, while guessing that metals alone are wetted gets 50. No nitride, silica or passivated face was among these. A search of twice the effort from another seed, on 25 random pairs of this sort, ended over 0.1 eV lower for 8 of 129 structures and as much higher for 1 (by at most 1.2 eV, or 11% of that one's binding against free atoms). It found 6 forms that the first hadn't, and missed 3. With a denser mesh (and a metal one layer thicker) or a wider sheet, the binding per atom of 12 clusters of four against free atoms moved by at most 0.09 eV (2%). Heaped less flat moved by at most 0.11 eV (10% of its mean size), but for one case whose new search missed the lowest heap, by 2.0 eV.", "doubts": ["Some of these results are doubtful; see the notes after them."], "energies_eV": {"heaped less flat, for the whole cluster (positive if flat is lower)": {"PBEsol": 1.33, "r²SCAN+rVV10": 1.49, "RPBE": 1.12}, "binding per atom, against lone adatoms": {"PBEsol": 0.71, "r²SCAN+rVV10": 0.34, "RPBE": 0.5}, "binding of the last atom, against a lone adatom": {"PBEsol": 0.77, "r²SCAN+rVV10": 0.35, "RPBE": 0.47}, "energy per atom over the bulk metal": {"PBEsol": 0.39, "r²SCAN+rVV10": 0.28, "RPBE": 0.28}, "binding per atom, against free atoms": {"PBEsol": 7.31, "r²SCAN+rVV10": 6.48, "RPBE": 6.1}, "binding against two clusters, of 3 and 2 atoms": {"PBEsol": 0.6, "r²SCAN+rVV10": 0.49, "RPBE": 0.34}}, "agreement_on_the_sign": {"heaped less flat, for the whole cluster (positive if flat is lower)": "all 3 methods agree", "binding per atom, against lone adatoms": "all 3 methods agree"}, "structures_in_PBEsol": {"surface_cell_ang": [[10.15, 0.0], [-5.07, 8.79]], "flat": {"shape": "planar", "raised_atoms": 0, "distances_between_neighbours_ang": [2.35, 2.36, 2.56, 2.79, 3.0, 3.0, 3.03], "each_atom's_nearest_in_the_slab_ang": ["Ta 2.61, Ta 2.79", "Ta 2.84, Ta 2.89, Ta 3.11", "Ta 2.71, Ta 2.89", "Ta 2.73, Ta 2.80, Ta 2.86", "Ta 2.59, Ta 2.81, Ta 2.94"], "heights_over_the_clean_slab's_highest_atom_but_H_ang": [2.21, 2.42, 2.37, 2.22, 2.15], "largest_move_of_a_slab_atom_but_H_ang": 0.08, "bader_charge_e": -0.27, "atoms'_Hirshfeld_moments_muB": [0.0, 0.0, 0.0, 0.0, 0.0], "moment_of_the_cell_muB": 0.0, "work_function_eV": 3.37, "binding_within_the_cluster_lifted_off_and_frozen_eV": 17.26, "binding_of_that_frozen_cluster_to_the_slab_eV": 19.31, "distance_to_its_periodic_image_ang": 4.9, "atoms_from_its_middle_ang": ["Nb -1.04 1.58 -0.07", "Nb -1.76 -0.87 0.15", "Nb 1.18 -0.11 0.10", "Nb 1.91 2.12 -0.05", "Nb -0.30 -2.71 -0.12"], "nearest_slab_atoms_ang": ["Ta 0.25 -3.97 -2.32", "Ta 0.25 1.94 -2.31", "Ta 0.19 -0.97 -2.27", "Ta 2.79 3.46 -2.26", "Ta -2.34 0.48 -2.28", "Ta 2.76 0.48 -2.24", "Ta -2.33 -2.42 -2.22", "Ta -2.31 3.40 -2.25"]}, "heaped": {"shape": "three-dimensional", "raised_atoms": 1, "distances_between_neighbours_ang": [2.41, 2.41, 2.44, 2.74, 2.74, 3.0, 3.0, 3.24, 3.35], "each_atom's_nearest_in_the_slab_ang": ["Ta 2.76, Ta 2.81, Ta 2.93", "Ta 4.22", "Ta 2.76, Ta 2.81, Ta 2.93", "Ta 2.67, Ta 2.86, Ta 2.87", "Ta 2.80, Ta 2.80, Ta 2.85"], "heights_over_the_clean_slab's_highest_atom_but_H_ang": [2.24, 3.88, 2.24, 2.21, 2.25], "largest_move_of_a_slab_atom_but_H_ang": 0.07, "bader_charge_e": 0.03, "atoms'_Hirshfeld_moments_muB": [0.0, 0.0, 0.0, 0.0, 0.0], "moment_of_the_cell_muB": 0.0, "work_function_eV": 3.7, "binding_within_the_cluster_lifted_off_and_frozen_eV": 18.52, "binding_of_that_frozen_cluster_to_the_slab_eV": 16.73, "distance_to_its_periodic_image_ang": 5.4, "atoms_from_its_middle_ang": ["Nb 1.51 0.63 -0.32", "Nb -0.25 0.43 1.32", "Nb -1.30 -0.99 -0.32", "Nb 1.21 -2.09 -0.36", "Nb -1.16 2.01 -0.31"], "nearest_slab_atoms_ang": ["Ta 0.50 -0.88 -2.63", "Ta 3.08 0.54 -2.59", "Ta -2.01 -2.40 -2.59", "Ta 0.51 2.02 -2.56", "Ta -2.00 0.57 -2.56", "Ta -2.04 3.53 -2.55", "Ta 3.06 -2.35 -2.52", "Ta 0.50 -3.82 -2.52"]}}, "lone_adatom": {"binding_against_the_free_atom_eV": {"PBEsol": 6.6, "r²SCAN+rVV10": 6.14, "RPBE": 5.6}, "in_PBEsol": {"each_atom's_nearest_in_the_slab_ang": ["Ta 2.65, Ta 2.66, Ta 2.66"], "heights_over_the_clean_slab's_highest_atom_but_H_ang": [1.99], "largest_move_of_a_slab_atom_but_H_ang": 0.05, "bader_charge_e": -0.03, "atoms'_Hirshfeld_moments_muB": [0.8], "moment_of_the_cell_muB": 0.9, "work_function_eV": 4.26}}, "free_atom's_unpaired_electrons": {"PBEsol": 5.0, "r²SCAN+rVV10": 5.0, "RPBE": 5.0}, "bulk_metal_cohesive_energy_eV": {"PBEsol": 7.7, "r²SCAN+rVV10": 6.76, "RPBE": 6.39}, "clean_slab_in_PBEsol": {"work_function_eV": 5.13}, "other_runs": "Those of the lone adatom, the clean slab and the other references are in this pair's record of two atoms, and each smaller cluster's in its own.", "notes_on_the_results": {"doubts": ["The program questioned the state or energy of the lone adatom in r²SCAN+rVV10 (unconfirmed_state), the flat cluster in r²SCAN+rVV10 (unconfirmed_state), the free atom in PBEsol (fractionally_occupied_shell) and the clean slab in r²SCAN+rVV10 (lower_energy_magnetic_state, unconfirmed_state).", "The clean slab is magnetic in r²SCAN+rVV10, which may be an artefact, and the energies there include whatever of that magnetism the metal quenches."]}, "run_times": ["relaxations with a learned potential, and not DFT, 5 runs (89 atoms): 1 to 22 s each on one shared H100.", "search for a cluster's structures on the learned potential PET-MAD-S v1.6.0 (89 atoms): 299 s on 8 vCPUs (Intel Xeon).", "search for a cluster's structures on the learned potential PET-OMat-S v1.0.0 (89 atoms): 542 s on 8 vCPUs (AMD EPYC).", "PBEsol points of a first look at a cluster, in the DFT code, 9 runs (89 atoms): 85 to 280 s each on 8 vCPUs (AMD EPYC, AMD EPYC 9755, Intel Xeon).", "PBEsol points of a first look at a cluster (first steps chosen on PET-MAD-S v1.6.0, corrected to them), in the DFT code, 3 runs (89 atoms): 88 to 251 s each on 8 vCPUs (AMD EPYC, AMD EPYC 9755, Intel Xeon).", "PBEsol points of a first look at a cluster (first steps chosen on PET-OMat-S v1.0.0, corrected to them), in the DFT code, 6 runs (89 atoms): 83 to 280 s each on 8 vCPUs (AMD EPYC, AMD EPYC 9755, Intel Xeon).", "PBEsol points that relax a cluster (first steps chosen on PET-MAD-S v1.6.0, corrected to them), in the DFT code (89 atoms): 420 s on 8 vCPUs (Intel Xeon).", "PBEsol points that relax a cluster (first steps chosen on PET-OMat-S v1.0.0, corrected to them), in the DFT code, 2 runs (89 atoms): 182 to 1,408 s each on 8 vCPUs (AMD EPYC, Intel Xeon).", "PBEsol points that relax a cluster, with the search for lower states, in the DFT code, 2 runs (89 atoms): 1,050 to 2,767 s each on 16 vCPUs (Intel Xeon).", "PBEsol points that relax a cluster, with the search for lower states (first steps chosen on PET-MAD-S v1.6.0, corrected to them), in the DFT code, 2 runs (89 atoms): 962 to 1,319 s each on 16 vCPUs (AMD EPYC, Intel Xeon).", "r²SCAN+rVV10 points that relax a cluster, with the search for lower states, in the DFT code, 2 runs (89 atoms): 3,642 to 4,315 s each on 16 vCPUs (AMD EPYC).", "RPBE points that relax a cluster, with the search for lower states, in the DFT code, 2 runs (89 atoms): 1,039 to 1,099 s each on 16 vCPUs (AMD EPYC).", "PBEsol single points of a cluster lifted off its slab, with the search for lower states, in the DFT code, 2 runs (5 atoms): 45 to 116 s each on 8 vCPUs (AMD EPYC 9755, Intel Xeon)."]}